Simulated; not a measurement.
{"series": "Pairs of Li on a site of Zn with a defect on a site of O in crystalline InGaZnO4 with Ga and Zn ordered, at the charge +1", "what_changes": "the partner", "about": "These values are gathered from the members' own records, and the series may have further members that aren't given here. A pair of members is compared in the methods that have both. The methods disagree on it if two put it in opposite orders, each by more than any stated margin, and it's otherwise too close to tell if one is within that margin. Signs are counted likewise. A percentage is null where the mean size is within the margin. Agreement between methods doesn't show that they're right.", "quantities": [{"quantity": "the relaxation volume with the Fermi level tied to the conduction band's edge, in Å³", "methods_and_checks": ["Plane-wave PAW DFT, from supercells' stresses, with each method on its own lattice. Against measurements, and as a share of their mean size, HSE06 missed the volumes of 12 dopants in Si, Ge, GaAs and diamond by 20% on average, the pressure shifts of 16 levels in Si, Ge, GaAs and InP by 19%, and the traceless dipoles of 6 defects in Si and diamond by 26%, with every clear sign right. Most of those levels' shifts are largely the band's own. No other host was checked, and so no oxide or nitride."], "members": [{"member": "F on a site of O", "HSE06": 6.0, "DD-r²SCAN": 5.6, "HSEsol": 5.5}, {"member": "a vacancy of O", "HSE06": 2.9, "DD-r²SCAN": 2.5, "r²SCAN": 2.2}], "agreement": {"margin": 0.7, "all methods": {"on_each_member's_sign": {"agree": 2, "disagree": 0}, "on_each_pair's_order": {"agree": 1, "disagree": 0}}, "DD-r²SCAN against HSE06": {"on_each_member's_sign": {"agree": 2, "disagree": 0}, "on_each_pair's_order": {"agree": 1, "disagree": 0}, "mean_difference": -0.4, "mean_absolute_difference_as_percent_of_the_mean_size": 9.0, "mean_absolute_difference_in_changes_between_members_as_percent_of_their_mean_size": 0.0}}}]}